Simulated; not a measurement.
{"formula": "Fr2NaEuI6", "space_group": "Fm-3m", "property": "magnetic ground state among collinear orders", "method": {"name": "r²SCAN+rVV10", "program": "dft", "known_error": "On compounds whose moments are Eu's in our tests, it told rightly whether a magnet has a net moment or is an antiferromagnet in 40 of 65, gave a net moment to 25 of the 51 antiferromagnets, and gave moments to all 6 that have no magnetic order."}, "notes": ["The moments are spins alone, and a site's is that within a sphere whose radius is about 0.4 of its atom's shortest bond.", "The values with spin–orbit coupling rest on a further run, with no atom moved and the spins started along c. All the others leave it out.", "The polarisation is averaged over about 0.1 eV.", "Nearly all the compounds of Fr from which the hull is built are copies of like elements' compounds, so a missing competing phase is likelier than usual.", "r²SCAN can make the volume of a compound of divalent Eu 5% too small."], "caution": "Some of these results are doubtful; see the notes after them.", "values": {"magnetic_order": "ferromagnetic", "kind_of_order_is_decided_in_this_method": false, "net_moment_μB_per_formula_unit": 6.01, "magnetisation_T": 0.15, "site_moments_μB": {"Eu": 6.43, "I": -0.06}, "spin_polarisation_at_fermi_level_percent": 78, "with_spin_orbit": {"sizes_of_spin_moments_μB": {"Eu": 6.42}, "net_spin_moment_μB_per_formula_unit": 6.12}, "without_it_on_the_same_k_points": {"sizes_of_spin_moments_μB": {"Eu": 6.43}, "net_spin_moment_μB_per_formula_unit": 6.01}, "list_of_orders_from_another_structure_or_filling": [{"order": "parallel spins", "energy_meV_per_magnetic_atom": 0}, {"order": "spins opposed in 1/3 of the Eu–Eu pairs at 8.59 Å", "energy_meV_per_magnetic_atom": 3.6}, {"order": "spins opposed in all of the Eu–Eu pairs at 8.59 Å", "energy_meV_per_magnetic_atom": 5.3}]}, "structure": {"cell": {"a": 12.242}, "sites": [["Fr", "8c", 0.25, 0.25, 0.25], ["Na", "4a", 0, 0, 0], ["Eu", "4b", 0.5, 0.5, 0.5], ["I", "24e", 0.2491, 0, 0]], "relaxed_in": "r²SCAN+rVV10", "starting_structure": "a guess, made by putting other elements into another crystal's structure, with its cell estimated from like compounds, by learned potentials and a fit to DFT's volumes"}, "ground_state": {"method": "r²SCAN+rVV10", "program": "dft", "energy_above_hull_meV_per_atom": 17}, "notes_on_the_results": {"notes": ["By their coarse meshes of k-points, the list's energies can be several meV off.", "The runs in the list of orders had another structure, spin state or filling of the orbitals than the ground state, so their energies don't measure the coupling of its spins.", "The magnetic order is undecided, since the lowest states are too close to rank with confidence. One of them has opposed spins and no net moment, and the values are for another.", "This is the lowest state found from ten collinear starts. The list's distances and energies, per Eu, are from rougher runs with fewer k-points, on one structure close to the final one. With the two compared states relaxed and with the full k-points, the best other state lies 2.5 meV per Eu higher.", "Parallel spins gain 67 meV per Eu on leaving the crystal's symmetry, under which the electrons share a degenerate level's orbitals equally. That comes from filling some of those orbitals rather than others, together with the distortion, and mostly from the filling if the atoms hardly move.", "A distortion to a lower symmetry strains the crystal by up to 1.5%, which is averaged out in the structure that is given.", "The minority spin has a gap of 4.24 eV, with the Fermi level within 0.05 eV of its lower edge. r²SCAN puts europium's filled 4f states too high, which often closes a gap, and then makes its magnetic order and spin polarisation unreliable. In that functional the crystal's electrons nearly fill whole bands, so the real one may well be a semiconductor.", "r²SCAN+rVV10 can choose the wrong magnetic order in a metal."]}}